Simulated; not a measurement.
{"series": "Core-level shifts of Ru in wurtzite GaN", "what_changes": "its site, its partner and the charge", "about": "These values are gathered from the members' own records, and the series may have further members that aren't given here. A pair of members is compared in the methods that have both. The methods disagree on it if two put it in opposite orders, each by more than any stated margin, and it's otherwise too close to tell if one is within that margin. Signs are counted likewise. A percentage is null where the mean size is within the margin. Agreement between methods doesn't show that they're right.", "quantities": [{"quantity": "its Ru 3d shift, against the line of Ru_Ga(+1) in the same crystal, in eV", "methods_and_checks": ["Each is a ΔSCF shift in VASP, with a whole core hole, on r²SCAN's structure in a cell of 156 sites, and is positive for a higher binding energy. A small v is a vacancy. This method missed its lab check: r²SCAN's shifts of hosts' atoms were a mean 56% off those measured for the same bonds at surfaces, at interfaces and in films, mostly too large at charged defects and too small at neutral ones, and its shifts of guests were 89% off. That of Si–H in silicon had the wrong sign, and no metal's line was checked."], "members": [{"member": "Ru_i(+2)", "note": "The Ru has 6 N at 2.21 to 2.25 Å and 6 Ga at 2.30 to 2.73 Å.", "r²SCAN": -0.74, "HSE06": -0.84, "PBEsol": -0.59}, {"member": "Ru_i(0)", "note": "The Ru has 3 N at 1.82 to 2.25 Å and 6 Ga at 2.25 to 2.73 Å. In the search for starts, another spin was too close to this closed shell to tell which is lower.", "r²SCAN": -3.1, "HSE06": -3.53, "PBEsol": -2.76}], "agreement": {"margin": 0.1, "all methods": {"on_each_member's_sign": {"agree": 2, "disagree": 0}, "on_each_pair's_order": {"agree": 1, "disagree": 0}}, "HSE06 against r²SCAN": {"on_each_member's_sign": {"agree": 2, "disagree": 0}, "on_each_pair's_order": {"agree": 1, "disagree": 0}, "mean_difference": -0.265, "mean_absolute_difference_as_percent_of_the_mean_size": 13.8, "mean_absolute_difference_in_changes_between_members_as_percent_of_their_mean_size": 14.0}, "PBEsol against r²SCAN": {"on_each_member's_sign": {"agree": 2, "disagree": 0}, "on_each_pair's_order": {"agree": 1, "disagree": 0}, "mean_difference": 0.245, "mean_absolute_difference_as_percent_of_the_mean_size": 12.8, "mean_absolute_difference_in_changes_between_members_as_percent_of_their_mean_size": 8.1}}}]}